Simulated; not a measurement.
{"material": "C2/m HgCdO₂(11-1) on P4₂/mnm MgF₂(100)", "family": "junctions of semiconductors and insulators", "design": {"substrate": "MgF2", "film": "HgCdO2", "fit": 1}, "method": "One abrupt interface between two stoichiometric slabs in vacuum, at 0 K, with the film strained to the substrate. Indices are on the axes of each space group's standard setting. Each crystal was relaxed beforehand in r²SCAN+rVV10 in VASP. The learned potential PET-MAD ranked its faces and endings, and with D3 chose the arrangement, and but for magnetic metals and some other magnets set the film's thinning and inner displacements and each slab's far face, which DFT holds as they are. r²SCAN+rVV10 in our DFT code (PAW, 480 eV, dipole correction) relaxed up to 6 Å on each side of the interface, and the same atoms of each slab alone, for up to three pairs of endings. The values are those of the pair with the highest work of separation less the cost of its two cuts, which is the potential's less what the bare slabs gain in DFT. Band edges are those of the unstrained bulk crystals in HSE06, plus any spin–orbit shift from r²SCAN in VASP, lined up by the atoms' potentials in each slab's middle, and followed to the interface along any field there.", "check_against_measurements": {"summary": "The valence offsets were compared with published measurements on 103 pairs, whatever face was measured, and the conduction offsets on 40, many of them derived from measured gaps. They were 0.91 and 0.93 eV off (root mean square). Half of the valence offsets were within 0.38 eV, but 19 missed by over 1 eV, and the worst by 3.9 eV. Sorted afterwards, those with a face that is said to be made neutral by a partly filled plane, or with a warning of a field, did no better than predicting no change, and those with a gap of over 6 eV were about 1.2 eV off. The work and the dipole are unchecked. About a fifth of the library was added after this comparison: most of its magnets, ordered alloys and semimetals, every crystal of over 24 atoms, and those with Pr, Nd or a noble gas.", "properties": {"valence offset": {"bar": "missed, with a mean error in a change of 0.92 eV, against a bar of 0.35 and 1.76 for predicting no change", "least_change_taken_as_resolved": "0.95 eV"}, "conduction offset": {"bar": "missed, with a mean error in a change of 0.70 eV, against a bar of 0.35 and 1.42 for predicting no change", "least_change_taken_as_resolved": "0.95 eV"}}}, "known_limit": "Our DFT code often warns that a k-mesh, which is shifted off Γ, lacks the crystal's symmetry. For 107 bulk crystals with that warning, the HSE06 gaps were within 0.1 eV of VASP's. Its effect on the slabs is untested.", "warnings": ["Nothing tests how far the two crystals would react in time, or whether this interface could be grown. Other faces, endings or oxygen contents can give very different values."], "substrate": {"formula": "MgF2", "space_group": "P4_2/mnm", "lattice_lengths_A": [4.586, 4.586, 3.027], "face": "(100)", "cells_in_the_ending": 1, "outer_planes_before_relaxing": "F, Mg at 0.9 Å, F at 1.8 Å, F at 2.3 Å", "on_the_relaxed_bare_face": "each element's outermost atom lies at a depth of 0.0 Å for F and 1.0 Å for Mg", "hse06_gap_eV": 9.63, "r2scan_rvv10_gap_without_spin_orbit_coupling_eV": 8.14, "spin_orbit_coupling_included": false, "bare_ionisation_energy_eV": 11.62, "bare_electron_affinity_eV": 1.99}, "film": {"formula": "HgCdO2", "space_group": "C2/m", "lattice_lengths_A": [6.019, 3.463, 6.466], "face": "(11-1)", "cells_in_the_ending": 1, "outer_planes_before_relaxing": "O, HgCd at 0.6 Å, O at 1.1 Å, O at 2.8 Å", "on_the_relaxed_bare_face": "each element's outermost atom lies at a depth of 0.0 Å for O, 0.3 Å for Hg and 0.4 Å for Cd", "note": "The lattice lengths are the unstrained crystal's, and the bare levels the strained film's.", "hse06_gap_eV": 1.85, "r2scan_rvv10_gap_without_spin_orbit_coupling_eV": 0.79, "spin_orbit_coupling_included": true, "bare_ionisation_energy_eV": 6.13, "bare_electron_affinity_eV": 4.28}, "fit": "3 cells of HgCdO₂(11-1) on 5 of MgF₂(100), with [011] along [012], in 69.4 Å² and 216 atoms; the film is strained by +3.6% and −3.1% in the plane and −1.0% along its normal", "values": {"valence_offset_eV": 4.27, "conduction_offset_eV": -3.51, "work_of_separation_J_per_m2": 0.52, "shortest_distance_across_A": 2.07, "interface_dipole_eV": -1.22, "alignment": "straddling (type I), with the lower conduction edge in HgCdO₂ and the higher valence edge in HgCdO₂"}, "standard_errors": {}, "definitions": {"valence_offset_eV": "The film's valence edge less the substrate's.", "conduction_offset_eV": "The film's conduction edge less the substrate's.", "work_of_separation_J_per_m2": "The energy to part the interface into two relaxed slabs, with the film still strained.", "shortest_distance_across_A": "The shortest distance between an atom of the substrate and one of the film.", "interface_dipole_eV": "How far joining raises the film's levels against the substrate's, from where a common vacuum level puts them."}, "search": ["the learned potential PET-MAD, with D3's dispersion, relaxed 32 placings, and has a work of separation of 0.50 J/m² for this one", "MgF₂ ends, before relaxing and in one cell of its face, in F, Mg at 0.9 Å, F at 1.8 Å, F at 2.3 Å", "HgCdO₂ ends, before relaxing and in one cell of its face, in O, HgCd at 0.6 Å, O at 1.1 Å, O at 2.8 Å"], "other_endings": [], "bonding": "shortest distance across 2.07 Å (O–Mg, the film's atom first); contacts within 1.17 times their covalent radii and 0.7 Å of both atoms' shortest: O–Mg 2.9 per nm² at 2.07–2.14 Å", "structure": {"cell_A": [[-6.053, 4.586, 0.0], [-3.027, -9.173, 0.0], [0.0, 0.0, 53.76]], "symbols": "F Mg F F Mg F F Mg F F Mg F F Mg F F Mg F F Mg F F Mg F F Mg F F Mg F F Mg F F Mg F F Mg F F Mg F F Mg F F Mg F F Mg F F Mg F F Mg F F Mg F F Mg F F Mg F F Mg F F Mg F F Mg F F Mg F F Mg F F Mg F F Mg F F Mg F F Mg F F Mg F F Mg F F Mg F F Mg F F Mg F F Mg F F Mg F F Mg F F Mg F O Hg Cd O O Hg Cd O O Hg Cd O O Hg Cd O O Hg Cd O O Hg Cd O O Hg Cd O O Hg Cd O O Hg Cd O O Hg Cd O O Hg Cd O O Hg Cd O O Hg Cd O O Hg Cd O O Hg Cd O O Hg Cd O O Hg Cd O O Hg Cd O O Hg Cd O O Hg Cd O O Hg Cd O O Hg Cd O O Hg Cd O O Hg Cd O", "substrate_atoms": 120, "positions_from_the_learned_potential_A": [[-6.05, -2.95, 6.85], [-4.54, -2.35, 7.83], [-6.05, -1.28, 8.68], [-4.54, -3.63, 9.29], [-6.05, -4.58, 10.17], [-4.54, -0.93, 11.06], [-6.05, -3.21, 11.58], [-4.54, -2.29, 12.48], [-6.05, -1.39, 13.38], [-4.54, -3.68, 13.87], [-6.05, -4.59, 14.77], [-4.54, -0.9, 15.68], [-6.05, -3.2, 16.16], [-4.54, -2.29, 17.06], [-6.05, -1.39, 17.97], [-4.54, -3.68, 18.45], [-6.05, -4.59, 19.36], [-4.55, -0.95, 20.2], [-6.09, -3.27, 20.8], [-4.56, -2.32, 21.59], [-6.07, -1.37, 22.47], [-4.54, -3.48, 23.18], [-6.05, -4.38, 24.31], [-4.63, -0.71, 24.81], [-6.05, 1.64, 6.85], [-4.54, 2.24, 7.83], [-6.05, 3.31, 8.68], [-4.54, 0.95, 9.29], [-6.05, 0.0, 10.17], [-7.57, -5.51, 11.06], [-6.05, 1.37, 11.58], [-4.54, 2.29, 12.48], [-6.05, 3.2, 13.38], [-4.54, 0.9, 13.87], [-6.05, 0.0, 14.77], [-7.57, -5.49, 15.68], [-6.05, 1.39, 16.16], [-4.54, 2.29, 17.06], [-6.05, 3.2, 17.97], [-4.54, 0.9, 18.45], [-6.05, 0.0, 19.36], [-7.56, -5.49, 20.25], [-5.99, 1.4, 20.77], [-4.48, 2.41, 21.72], [-6.05, 3.28, 22.56], [-4.48, 1.02, 23.1], [-6.04, 0.03, 23.75], [-7.4, -5.72, 24.82], [-3.03, -2.95, 6.85], [-1.51, -2.35, 7.83], [-3.03, -1.28, 8.68], [-1.51, -3.63, 9.29], [-3.03, -4.58, 10.17], [-1.51, -0.93, 11.06], [-3.03, -3.21, 11.58], [-1.51, -2.29, 12.48], [-3.03, -1.39, 13.38], [-1.51, -3.68, 13.87], [-3.03, -4.59, 14.77], [-1.51, -0.9, 15.68], [-3.03, -3.2, 16.16], [-1.51, -2.29, 17.06], [-3.03, -1.39, 17.97], [-1.51, -3.68, 18.45], [-3.03, -4.59, 19.36], [-1.51, -0.92, 20.2], [-3.02, -3.23, 20.75], [-1.47, -2.24, 21.58], [-3.06, -1.32, 22.36], [-1.5, -3.58, 22.95], [-3.01, -4.52, 23.82], [-1.69, -1.34, 24.66], [-3.03, 1.64, 6.85], [-4.54, -6.94, 7.83], [-6.05, -5.86, 8.68], [-1.51, 0.95, 9.29], [-3.03, 0.0, 10.17], [-4.54, -5.51, 11.06], [-3.03, 1.37, 11.58], [-4.54, -6.88, 12.48], [-6.05, -5.97, 13.38], [-1.51, 0.9, 13.87], [-3.03, 0.0, 14.77], [-4.54, -5.49, 15.68], [-3.03, 1.39, 16.16], [-4.54, -6.88, 17.06], [-6.05, -5.97, 17.97], [-1.51, 0.9, 18.45], [-3.03, 0.0, 19.36], [-4.54, -5.52, 20.28], [-3.01, 1.36, 20.84], [-4.56, -6.9, 21.78], [-5.98, -5.84, 22.61], [-1.52, 0.96, 23.41], [-3.03, -0.2, 23.88], [-4.35, -5.1, 25.05], [-3.03, -7.53, 6.85], [-7.57, -2.35, 7.83], [-3.03, -5.86, 8.68], [-7.57, -3.63, 9.29], [-3.03, -9.17, 10.17], [-7.57, -0.93, 11.06], [-3.03, -7.8, 11.58], [-7.57, -2.29, 12.48], [-3.03, -5.97, 13.38], [-7.57, -3.68, 13.87], [0.0, 0.0, 14.77], [-7.57, -0.9, 15.68], [-3.03, -7.78, 16.16], [-7.57, -2.29, 17.06], [-3.03, -5.97, 17.97], [-7.57, -3.68, 18.45], [0.0, 0.0, 19.36], [-7.57, -0.95, 20.27], [-3.06, -7.86, 20.85], [-7.6, -2.38, 21.73], [-3.03, -5.95, 22.56], [-7.63, -3.57, 23.37], [-6.08, 4.31, 24.3], [-7.52, -0.5, 24.81], [-2.82, 1.44, 46.91], [-8.02, -3.37, 46.63], [-4.95, 1.91, 46.5], [-7.15, -5.13, 46.26], [-4.9, 1.81, 44.22], [-4.06, 0.07, 43.81], [-7.09, -5.27, 43.88], [-0.2, -0.13, 43.39], [-6.94, -5.5, 41.62], [-3.12, 1.92, 41.07], [-6.15, 4.21, 41.07], [-8.38, -2.9, 40.53], [-5.92, 3.81, 38.81], [-5.12, 2.05, 38.27], [-8.15, -3.3, 38.27], [-4.33, 0.29, 37.72], [-7.92, -3.7, 36.01], [-7.13, -5.46, 35.47], [-4.1, -0.11, 35.46], [-3.31, 1.95, 34.92], [-3.87, -8.16, 33.21], [-6.11, 3.84, 32.66], [-3.08, 1.55, 32.66], [-5.32, 2.09, 32.12], [-2.99, 1.28, 30.35], [-8.21, -3.47, 29.89], [-5.16, 1.87, 29.85], [-7.38, -5.18, 29.4], [-5.15, 1.74, 27.47], [-4.18, -7.59, 27.01], [-7.26, -5.35, 27.14], [-6.24, -3.44, 26.23], [-2.82, -6.2, 46.91], [-4.99, -1.84, 46.63], [-4.95, -5.74, 46.5], [-4.13, -3.6, 46.26], [-4.9, -5.84, 44.22], [-4.06, -7.57, 43.81], [-4.07, -3.74, 43.88], [-6.25, -3.19, 43.39], [-3.91, -3.97, 41.62], [-3.12, -5.73, 41.07], [-6.15, -3.43, 41.07], [-5.36, -1.37, 40.53], [-5.92, -3.84, 38.81], [-5.12, -5.59, 38.27], [-5.13, -1.77, 38.27], [-4.33, -7.35, 37.72], [-4.89, -2.17, 36.01], [-4.1, -3.93, 35.47], [-4.1, -7.76, 35.46], [-3.31, -5.69, 34.92], [-6.9, -2.04, 33.21], [-6.11, -3.8, 32.66], [-3.08, -6.09, 32.66], [-5.32, -5.56, 32.12], [-2.98, -6.34, 30.38], [-5.14, -1.98, 29.91], [-5.18, -5.8, 29.89], [-4.33, -3.73, 29.48], [-5.13, -5.98, 27.64], [-7.12, -1.74, 26.93], [-4.18, -3.92, 27.21], [-3.35, -1.82, 27.25], [-5.85, -0.09, 46.91], [-1.96, -0.32, 46.63], [-1.92, -4.21, 46.5], [-1.1, -2.08, 46.26], [-1.88, -4.31, 44.22], [-7.09, -1.46, 43.81], [-1.04, -2.21, 43.88], [-3.22, -1.66, 43.39], [-0.89, -2.44, 41.62], [-6.15, 0.39, 41.07], [-3.12, -1.9, 41.07], [-2.33, 0.16, 40.53], [-2.89, -2.31, 38.81], [-2.1, -4.07, 38.27], [-2.1, -0.24, 38.27], [-7.36, -1.24, 37.72], [-1.87, -0.65, 36.01], [-1.08, -2.4, 35.47], [-7.13, -1.64, 35.46], [-6.34, 0.42, 34.92], [-3.87, -0.51, 33.21], [-3.08, -2.27, 32.66], [-6.11, 0.02, 32.66], [-2.29, -4.03, 32.12], [-5.97, -0.24, 30.36], [-2.14, -0.45, 29.91], [-2.1, -4.28, 29.83], [-1.26, -2.16, 29.45], [-1.95, -4.6, 27.55], [-4.25, -0.05, 27.29], [-1.23, -2.28, 27.15], [-0.21, -0.03, 26.36]], "relaxed_positions_A": [[-6.05, -2.95, 6.85], [-4.54, -2.35, 7.83], [-6.05, -1.28, 8.68], [-4.54, -3.63, 9.29], [-6.05, -4.58, 10.17], [-4.54, -0.93, 11.06], [-6.05, -3.21, 11.58], [-4.54, -2.29, 12.48], [-6.05, -1.39, 13.38], [-4.54, -3.68, 13.87], [-6.05, -4.59, 14.77], [-4.54, -0.9, 15.68], [-6.05, -3.2, 16.16], [-4.54, -2.29, 17.06], [-6.05, -1.39, 17.97], [-4.54, -3.68, 18.45], [-6.05, -4.59, 19.36], [-4.55, -0.95, 20.2], [-6.09, -3.27, 20.8], [-4.56, -2.32, 21.59], [-6.06, -1.37, 22.47], [-4.54, -3.48, 23.18], [-6.05, -4.38, 24.31], [-4.63, -0.72, 24.81], [-6.05, 1.64, 6.85], [-4.54, 2.24, 7.83], [-6.05, 3.31, 8.68], [-4.54, 0.95, 9.29], [-6.05, 0.0, 10.17], [-7.57, -5.51, 11.06], [-6.05, 1.37, 11.58], [-4.54, 2.29, 12.48], [-6.05, 3.2, 13.38], [-4.54, 0.9, 13.87], [-6.05, 0.0, 14.77], [-7.57, -5.49, 15.68], [-6.05, 1.39, 16.16], [-4.54, 2.29, 17.06], [-6.05, 3.2, 17.97], [-4.54, 0.9, 18.45], [-6.05, 0.0, 19.36], [-7.56, -5.49, 20.25], [-5.99, 1.4, 20.78], [-4.48, 2.41, 21.73], [-6.05, 3.28, 22.56], [-4.48, 1.02, 23.1], [-6.03, 0.03, 23.76], [-7.4, -5.72, 24.82], [-3.03, -2.95, 6.85], [-1.51, -2.35, 7.83], [-3.03, -1.28, 8.68], [-1.51, -3.63, 9.29], [-3.03, -4.58, 10.17], [-1.51, -0.93, 11.06], [-3.03, -3.21, 11.58], [-1.51, -2.29, 12.48], [-3.03, -1.39, 13.38], [-1.51, -3.68, 13.87], [-3.03, -4.59, 14.77], [-1.51, -0.9, 15.68], [-3.03, -3.2, 16.16], [-1.51, -2.29, 17.06], [-3.03, -1.39, 17.97], [-1.51, -3.68, 18.45], [-3.03, -4.59, 19.36], [-1.51, -0.92, 20.2], [-3.02, -3.23, 20.75], [-1.47, -2.24, 21.59], [-3.06, -1.31, 22.36], [-1.5, -3.58, 22.96], [-3.01, -4.52, 23.83], [-1.69, -1.34, 24.67], [-3.03, 1.64, 6.85], [-4.54, -6.94, 7.83], [-6.05, -5.86, 8.68], [-1.51, 0.95, 9.29], [-3.03, 0.0, 10.17], [-4.54, -5.51, 11.06], [-3.03, 1.37, 11.58], [-4.54, -6.88, 12.48], [-6.05, -5.97, 13.38], [-1.51, 0.9, 13.87], [-3.03, 0.0, 14.77], [-4.54, -5.49, 15.68], [-3.03, 1.39, 16.16], [-4.54, -6.88, 17.06], [-6.05, -5.97, 17.97], [-1.51, 0.9, 18.45], [-3.03, 0.0, 19.36], [-4.54, -5.52, 20.27], [-3.01, 1.36, 20.84], [-4.55, -6.89, 21.78], [-5.97, -5.83, 22.61], [-1.51, 0.96, 23.41], [-3.03, -0.2, 23.89], [-4.35, -5.11, 25.04], [-3.03, -7.53, 6.85], [-7.57, -2.35, 7.83], [-3.03, -5.86, 8.68], [-7.57, -3.63, 9.29], [-3.03, -9.17, 10.17], [-7.57, -0.93, 11.06], [-3.03, -7.8, 11.58], [-7.57, -2.29, 12.48], [-3.03, -5.97, 13.38], [-7.57, -3.68, 13.87], [0.0, 0.0, 14.77], [-7.57, -0.9, 15.68], [-3.03, -7.78, 16.16], [-7.57, -2.29, 17.06], [-3.03, -5.97, 17.97], [-7.57, -3.68, 18.45], [0.0, 0.0, 19.36], [-7.57, -0.95, 20.27], [-3.06, -7.86, 20.86], [-7.6, -2.38, 21.73], [-3.02, -5.95, 22.56], [-7.63, -3.57, 23.37], [-6.08, 4.32, 24.31], [-7.52, -0.51, 24.81], [-2.83, 1.46, 46.9], [-8.03, -3.35, 46.62], [-4.97, 1.93, 46.49], [-7.17, -5.11, 46.25], [-4.92, 1.83, 44.21], [-4.08, 0.09, 43.8], [-7.11, -5.25, 43.88], [-0.21, -0.11, 43.38], [-6.95, -5.48, 41.61], [-3.14, 1.94, 41.06], [-6.16, 4.23, 41.06], [-8.4, -2.88, 40.52], [-5.93, 3.83, 38.8], [-5.14, 2.07, 38.26], [-8.17, -3.28, 38.26], [-4.35, 0.31, 37.72], [-7.93, -3.68, 36.0], [-7.14, -5.44, 35.46], [-4.12, -0.09, 35.46], [-3.33, 1.97, 34.91], [-3.89, -8.14, 33.2], [-6.12, 3.86, 32.65], [-3.1, 1.57, 32.65], [-5.33, 2.11, 32.11], [-3.01, 1.28, 30.34], [-8.21, -3.47, 29.89], [-5.16, 1.87, 29.85], [-7.38, -5.19, 29.39], [-5.16, 1.74, 27.44], [-4.19, -7.58, 26.99], [-7.26, -5.36, 27.15], [-6.24, -3.45, 26.23], [-2.83, -6.18, 46.9], [-5.0, -1.82, 46.62], [-4.97, -5.72, 46.49], [-4.14, -3.58, 46.25], [-4.92, -5.82, 44.21], [-4.08, -7.55, 43.8], [-4.08, -3.72, 43.88], [-6.26, -3.17, 43.38], [-3.93, -3.95, 41.61], [-3.14, -5.71, 41.06], [-6.16, -3.41, 41.06], [-5.37, -1.35, 40.52], [-5.93, -3.82, 38.8], [-5.14, -5.57, 38.26], [-5.14, -1.75, 38.26], [-4.35, -7.33, 37.72], [-4.91, -2.15, 36.0], [-4.12, -3.91, 35.46], [-4.12, -7.73, 35.46], [-3.33, -5.67, 34.91], [-6.91, -2.02, 33.2], [-6.12, -3.78, 32.65], [-3.1, -6.07, 32.65], [-5.33, -5.54, 32.11], [-2.99, -6.34, 30.37], [-5.15, -1.97, 29.9], [-5.18, -5.8, 29.89], [-4.34, -3.73, 29.48], [-5.14, -5.98, 27.64], [-7.14, -1.74, 26.92], [-4.2, -3.92, 27.22], [-3.36, -1.83, 27.25], [-5.86, -0.07, 46.9], [-1.98, -0.3, 46.62], [-1.94, -4.19, 46.49], [-1.12, -2.06, 46.25], [-1.89, -4.29, 44.21], [-7.1, -1.44, 43.8], [-1.06, -2.19, 43.88], [-3.24, -1.64, 43.38], [-0.9, -2.42, 41.61], [-6.16, 0.41, 41.06], [-3.14, -1.88, 41.06], [-2.35, 0.18, 40.52], [-2.9, -2.29, 38.8], [-2.11, -4.04, 38.26], [-2.11, -0.22, 38.26], [-7.38, -1.22, 37.72], [-1.88, -0.63, 36.0], [-1.09, -2.38, 35.46], [-7.14, -1.62, 35.46], [-6.35, 0.44, 34.91], [-3.89, -0.49, 33.2], [-3.09, -2.25, 32.65], [-6.12, 0.04, 32.65], [-2.3, -4.01, 32.11], [-5.98, -0.23, 30.34], [-2.14, -0.45, 29.89], [-2.11, -4.28, 29.83], [-1.26, -2.16, 29.44], [-1.97, -4.61, 27.55], [-4.26, -0.05, 27.29], [-1.24, -2.3, 27.15], [-0.2, -0.01, 26.35]], "largest_force_eV_per_A": 0.034}, "run_times": ["structure search with the learned potential PET-MAD and D3 (216 atoms): 489 s on 16 vCPUs (AMD EPYC).", "r²SCAN+rVV10 potentials and edges of a bulk crystal in our DFT code, 2 runs (4 to 6 atoms): 3 to 4 s each on 16 vCPUs (AMD EPYC).", "HSE06 band edges of a bulk crystal in our DFT code, 2 runs (4 to 6 atoms): 5 to 6 s each on 16 vCPUs (AMD EPYC, Intel Xeon).", "r²SCAN+rVV10 relaxation of a slab in our DFT code, 3 runs (96 to 216 atoms): 69 to 468 s each on 16 vCPUs (Intel Xeon).", "r²SCAN+rVV10 single point of a slab in our DFT code, 3 runs (96 to 216 atoms): 74 to 487 s each on 16 vCPUs (Intel Xeon)."]}